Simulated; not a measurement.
{"material": "Fm-3m HfN(100) on P6₃/mmc MoSe₂(0001)", "family": "metals on semiconductors and insulators", "design": {"substrate": "MoSe2", "film": "HfN", "fit": 1}, "method": "One abrupt interface between two stoichiometric slabs in vacuum, at 0 K, with the film strained to the substrate. Indices are on the axes of each space group's standard setting. Each crystal was relaxed beforehand in r²SCAN+rVV10 in VASP. The learned potential PET-MAD ranked its faces and endings, and with D3 chose the arrangement, and but for magnetic metals and some other magnets set the film's thinning and inner displacements and each slab's far face, which DFT holds as they are. r²SCAN+rVV10 in our DFT code (PAW, 480 eV, dipole correction) relaxed up to 6 Å on each side of the interface, and the same atoms of each slab alone, for up to three pairs of endings. The values are those of the pair with the highest work of separation less the cost of its two cuts, which is the potential's less what the bare slabs gain in DFT. Band edges are those of the unstrained bulk crystals in HSE06, plus any spin–orbit shift from r²SCAN in VASP, lined up by the atoms' potentials in each slab's middle, and followed to the interface along any field there.", "check_against_measurements": {"summary": "The barriers were compared with published measurements on 249 pairs, whatever face was measured and with a pair's two barriers related by its measured gap, and were 0.45 eV off for electrons and 0.53 for holes (root mean square), with the largest misses on wide gaps. Their differences between two substrates under one metal beat predicting none, though for electrons only narrowly without the gaps of over 5 eV, but those between two metals on one substrate didn't: they were 0.44 eV off against 0.38, though 70% of those measured at 0.2 eV or more had the right sign. The works were compared with those of 62 pairs, mostly from liquid drops on ceramics or glass and then raised by 28% (the median by which the solid metals' calculated surface energies exceed their liquids' measured surface tensions), and were 0.76 J/m² too high on average, most of all on nitrides, SiC and diamond, and their differences were worse than predicting none (1.04 against 0.54 J/m²). The dipole is unchecked. Where two metals' barriers were calculated to differ by 0.65 eV or more, the measured difference was typically a third of that, so a ranking of metals is the calculation's, and may not hold in real contacts. The 25 electron barriers that were calculated at 0.6 eV or less, with 1.5 eV or more for holes, were 0.5 eV too low on average. About a fifth of the library was added after this comparison: most of its magnets, ordered alloys and semimetals, every crystal of over 24 atoms, and those with Pr, Nd or a noble gas. Eleven electron barriers with those metals, seven of them Cr's, were then 0.77 eV off, or 0.43 without Cr on BN, which was 2.2 eV too low. Three more were stopped unfinished.", "properties": {"electron barrier": {"bar": "missed, with an error in a change of substrate of 0.63 eV, against a bar of 0.40 and 1.31 for predicting no change", "least_change_taken_as_resolved": "0.65 eV"}, "hole barrier": {"bar": "missed, with an error in a change of substrate of 0.80 eV, against a bar of 0.40 and 1.71 for predicting no change", "least_change_taken_as_resolved": "0.8 eV"}}, "failed": {"a barrier's change between two metals on one substrate": "an error of 0.44 eV, against a bar of 0.40 and 0.38 for predicting no change", "work of separation": "an error in a change of 1.04 J/m², against a bar of 0.45 and 0.54 for predicting no change"}}, "known_limit": "Against measurements of liquid metals on crystals with a gap, this method's works of separation did worse than predicting no change. They are those of ideal, clean faces, and can be many times the measured ones, above all on diamond, SiC and nitrides.", "warnings": ["Nothing tests how far the two crystals would react in time, or whether this interface could be grown. Other faces, endings or oxygen contents can give very different values."], "substrate": {"formula": "MoSe2", "space_group": "P6_3/mmc", "lattice_lengths_A": [3.31, 3.31, 13.126], "face": "(0001)", "cells_in_the_ending": 1, "outer_planes_before_relaxing": "Se, Mo at 1.7 Å", "on_the_relaxed_bare_face": "each element's outermost atom lies at a depth of 0.0 Å for Se and 1.7 Å for Mo", "hse06_gap_eV": 1.4, "r2scan_rvv10_gap_without_spin_orbit_coupling_eV": 1.0, "spin_orbit_coupling_included": true, "bare_ionisation_energy_eV": 5.4, "bare_electron_affinity_eV": 4.0}, "film": {"formula": "HfN", "space_group": "Fm-3m", "lattice_lengths_A": [4.514, 4.514, 4.514], "face": "(100)", "cells_in_the_ending": 1, "outer_planes_before_relaxing": "HfN, HfN at 2.3 Å", "on_the_relaxed_bare_face": "each element's outermost atom lies at a depth of 0.0 Å for N and 0.2 Å for Hf", "note": "The lattice lengths are the unstrained crystal's, and the bare levels the strained film's.", "bare_work_function_eV": 2.23}, "fit": "7 cells of HfN(100) on 8 of MoSe₂(0001), with [011] along [11-20], in 75.9 Å² and 180 atoms; the film is strained by +3.7% and +2.6% in the plane and −0.8% along its normal", "values": {"electron_barrier_eV": 0.39, "hole_barrier_eV": 1.01, "work_of_separation_J_per_m2": 1.0, "shortest_distance_across_A": 2.88, "interface_dipole_eV": -2.15}, "standard_errors": {}, "definitions": {"electron_barrier_eV": "The substrate's conduction edge less the Fermi level.", "hole_barrier_eV": "The Fermi level less the substrate's valence edge.", "work_of_separation_J_per_m2": "The energy to part the interface into two relaxed slabs, with the film still strained.", "shortest_distance_across_A": "The shortest distance between an atom of the substrate and one of the film.", "interface_dipole_eV": "How far joining raises the film's levels against the substrate's, from where a common vacuum level puts them."}, "search": ["the learned potential PET-MAD, with D3's dispersion, relaxed 32 placings, and has a work of separation of 1.06 J/m² for this one", "MoSe₂ ends, before relaxing and in one cell of its face, in Se, Mo at 1.7 Å", "HfN ends, before relaxing and in one cell of its face, in HfN, HfN at 2.3 Å"], "other_endings": [], "bonding": "shortest distance across 2.88 Å (Hf–Se, the film's atom first); contacts within 1.17 times their covalent radii and 0.7 Å of both atoms' shortest: Hf–Se 9.2 per nm² at 2.88–3.38 Å", "structure": {"cell_A": [[3.31, 0.0, 0.0], [0.0, 22.932, 0.0], [0.0, 0.0, 50.4]], "symbols": "Se Mo Se Se Mo Se Se Mo Se Se Mo Se Se Mo Se Se Mo Se Se Mo Se Se Mo Se Se Mo Se Se Mo Se Se Mo Se Se Mo Se Se Mo Se Se Mo Se Se Mo Se Se Mo Se Se Mo Se Se Mo Se Se Mo Se Se Mo Se Se Mo Se Se Mo Se Se Mo Se Se Mo Se Se Mo Se Se Mo Se Se Mo Se Se Mo Se Se Mo Se Se Mo Se Se Mo Se Se Mo Se Hf N Hf N Hf N Hf N Hf N Hf N Hf N Hf N Hf N Hf N Hf N Hf N Hf N Hf N Hf N Hf N Hf N Hf N Hf N Hf N Hf N Hf N Hf N Hf N Hf N Hf N Hf N Hf N Hf N Hf N Hf N Hf N Hf N Hf N Hf N Hf N Hf N Hf N Hf N Hf N Hf N Hf N", "substrate_atoms": 96, "positions_from_the_learned_potential_A": [[1.66, 0.96, 6.6], [0.0, 1.91, 8.26], [1.66, 0.95, 9.91], [3.31, 1.91, 13.19], [1.66, 0.96, 14.85], [3.31, 1.91, 16.51], [1.66, 0.96, 19.75], [3.31, 1.91, 21.41], [1.66, 0.96, 23.07], [0.02, 1.92, 26.4], [1.68, 0.86, 28.0], [0.06, 1.73, 29.69], [0.0, 3.82, 6.6], [1.66, 4.78, 8.26], [0.0, 3.82, 9.91], [1.66, 4.78, 13.19], [3.31, 3.82, 14.85], [1.66, 4.78, 16.51], [3.31, 3.82, 19.75], [1.66, 4.78, 21.41], [3.31, 3.82, 23.07], [1.63, 4.76, 26.53], [3.28, 3.75, 28.15], [1.6, 4.69, 29.8], [1.66, 6.69, 6.6], [0.0, 7.64, 8.26], [1.66, 6.69, 9.91], [3.31, 7.64, 13.19], [1.66, 6.69, 14.85], [3.31, 7.64, 16.51], [1.66, 6.69, 19.75], [3.31, 7.64, 21.41], [1.66, 6.69, 23.07], [0.02, 7.64, 26.56], [1.68, 6.67, 28.21], [0.06, 7.68, 29.82], [0.0, 9.55, 6.6], [1.66, 10.51, 8.26], [0.0, 9.55, 9.91], [1.66, 10.51, 13.19], [3.31, 9.56, 14.85], [1.66, 10.51, 16.51], [3.31, 9.56, 19.75], [1.66, 10.51, 21.41], [3.31, 9.56, 23.07], [1.63, 10.5, 26.49], [3.28, 9.6, 28.18], [1.6, 10.65, 29.77], [1.66, 12.42, 6.6], [0.0, 13.38, 8.26], [1.66, 12.42, 9.91], [3.31, 13.38, 13.19], [1.66, 12.42, 14.85], [3.31, 13.38, 16.51], [1.66, 12.42, 19.75], [3.31, 13.38, 21.41], [1.66, 12.42, 23.07], [0.02, 13.34, 26.34], [1.68, 12.5, 28.07], [0.06, 13.57, 29.64], [0.0, 15.29, 6.6], [1.66, 16.24, 8.26], [0.0, 15.29, 9.91], [1.66, 16.24, 13.19], [3.31, 15.29, 14.85], [1.66, 16.24, 16.51], [3.31, 15.29, 19.75], [1.66, 16.24, 21.41], [3.31, 15.29, 23.07], [1.65, 16.21, 26.16], [3.3, 15.35, 27.87], [1.62, 16.35, 29.48], [1.66, 18.15, 6.6], [0.0, 19.11, 8.26], [1.66, 18.15, 9.91], [3.31, 19.11, 13.19], [1.66, 18.15, 14.85], [3.31, 19.11, 16.51], [1.66, 18.15, 19.75], [3.31, 19.11, 21.41], [1.66, 18.15, 23.07], [0.01, 19.12, 26.11], [1.67, 18.16, 27.76], [0.03, 19.05, 29.41], [0.0, 21.02, 6.6], [1.66, 21.98, 8.26], [0.0, 21.02, 9.91], [1.66, 21.98, 13.19], [3.31, 21.02, 14.85], [1.66, 21.98, 16.51], [3.31, 21.02, 19.75], [1.66, 21.98, 21.41], [3.31, 21.02, 23.07], [1.64, 22.0, 26.22], [3.29, 20.97, 27.82], [1.62, 21.79, 29.53], [2.45, 9.4, 43.62], [0.8, 11.03, 43.8], [0.8, 11.03, 41.49], [2.45, 9.4, 41.52], [2.45, 9.4, 39.26], [0.79, 11.04, 39.26], [0.8, 11.03, 37.02], [2.45, 9.4, 37.06], [2.45, 9.39, 34.82], [0.8, 11.02, 34.74], [0.87, 11.0, 32.6], [2.46, 9.37, 32.6], [2.45, 6.12, 43.62], [0.8, 7.76, 43.8], [0.8, 7.76, 41.49], [2.45, 6.12, 41.52], [2.45, 6.12, 39.26], [0.79, 7.76, 39.26], [0.79, 7.76, 37.03], [2.45, 6.12, 37.06], [2.45, 6.12, 34.83], [0.79, 7.75, 34.76], [0.73, 7.75, 32.61], [2.45, 6.13, 32.61], [2.45, 2.84, 43.62], [0.8, 4.48, 43.8], [0.8, 4.48, 41.49], [2.45, 2.84, 41.52], [2.45, 2.85, 39.26], [0.79, 4.48, 39.26], [0.8, 4.48, 37.02], [2.45, 2.85, 37.05], [2.45, 2.85, 34.81], [0.8, 4.49, 34.75], [0.86, 4.5, 32.61], [2.45, 2.87, 32.58], [2.45, 22.5, 43.62], [0.8, 1.21, 43.8], [0.8, 1.21, 41.49], [2.45, 22.5, 41.52], [2.45, 22.5, 39.26], [0.79, 1.21, 39.26], [0.79, 1.21, 37.01], [2.45, 22.5, 37.05], [2.45, 22.52, 34.8], [0.79, 1.22, 34.73], [0.72, 1.24, 32.59], [2.46, 22.53, 32.57], [2.45, 19.22, 43.62], [0.8, 20.86, 43.8], [0.8, 20.86, 41.49], [2.45, 19.22, 41.52], [2.45, 19.23, 39.26], [0.79, 20.86, 39.26], [0.8, 20.86, 37.0], [2.45, 19.23, 37.04], [2.46, 19.23, 34.78], [0.8, 20.87, 34.71], [0.84, 20.89, 32.58], [2.45, 19.23, 32.55], [2.45, 15.95, 43.62], [0.8, 17.59, 43.8], [0.8, 17.59, 41.49], [2.45, 15.95, 41.52], [2.45, 15.95, 39.26], [0.79, 17.59, 39.26], [0.8, 17.59, 37.0], [2.45, 15.95, 37.04], [2.44, 15.93, 34.79], [0.8, 17.58, 34.71], [0.82, 17.57, 32.58], [2.47, 15.92, 32.57], [2.45, 12.67, 43.62], [0.8, 14.31, 43.8], [0.8, 14.31, 41.49], [2.45, 12.67, 41.52], [2.45, 12.67, 39.26], [0.79, 14.31, 39.26], [0.79, 14.31, 37.01], [2.45, 12.67, 37.05], [2.45, 12.66, 34.81], [0.79, 14.29, 34.72], [0.72, 14.27, 32.58], [2.44, 12.64, 32.58]], "relaxed_positions_A": [[1.66, 0.96, 6.6], [0.0, 1.91, 8.26], [1.66, 0.95, 9.91], [3.31, 1.91, 13.19], [1.66, 0.96, 14.85], [3.31, 1.91, 16.51], [1.66, 0.96, 19.75], [3.31, 1.91, 21.41], [1.66, 0.96, 23.07], [0.01, 1.91, 26.38], [1.67, 0.87, 28.0], [0.04, 1.75, 29.71], [0.0, 3.82, 6.6], [1.66, 4.78, 8.26], [0.0, 3.82, 9.91], [1.66, 4.78, 13.19], [3.31, 3.82, 14.85], [1.66, 4.78, 16.51], [3.31, 3.82, 19.75], [1.66, 4.78, 21.41], [3.31, 3.82, 23.07], [1.62, 4.76, 26.49], [3.28, 3.75, 28.12], [1.59, 4.71, 29.79], [1.66, 6.69, 6.6], [0.0, 7.64, 8.26], [1.66, 6.69, 9.91], [3.31, 7.64, 13.19], [1.66, 6.69, 14.85], [3.31, 7.64, 16.51], [1.66, 6.69, 19.75], [3.31, 7.64, 21.41], [1.66, 6.69, 23.07], [0.02, 7.64, 26.5], [1.67, 6.68, 28.16], [0.05, 7.68, 29.8], [0.0, 9.55, 6.6], [1.66, 10.51, 8.26], [0.0, 9.55, 9.91], [1.66, 10.51, 13.19], [3.31, 9.56, 14.85], [1.66, 10.51, 16.51], [3.31, 9.56, 19.75], [1.66, 10.51, 21.41], [3.31, 9.56, 23.07], [1.62, 10.51, 26.45], [3.27, 9.6, 28.14], [1.59, 10.64, 29.77], [1.66, 12.42, 6.6], [0.0, 13.38, 8.26], [1.66, 12.42, 9.91], [3.31, 13.38, 13.19], [1.66, 12.42, 14.85], [3.31, 13.38, 16.51], [1.66, 12.42, 19.75], [3.31, 13.38, 21.41], [1.66, 12.42, 23.07], [0.02, 13.34, 26.33], [1.67, 12.49, 28.04], [0.05, 13.54, 29.68], [0.0, 15.29, 6.6], [1.66, 16.24, 8.26], [0.0, 15.29, 9.91], [1.66, 16.24, 13.19], [3.31, 15.29, 14.85], [1.66, 16.24, 16.51], [3.31, 15.29, 19.75], [1.66, 16.24, 21.41], [3.31, 15.29, 23.07], [1.64, 16.21, 26.19], [3.29, 15.33, 27.89], [1.61, 16.34, 29.53], [1.66, 18.15, 6.6], [0.0, 19.11, 8.26], [1.66, 18.15, 9.91], [3.31, 19.11, 13.19], [1.66, 18.15, 14.85], [3.31, 19.11, 16.51], [1.66, 18.15, 19.75], [3.31, 19.11, 21.41], [1.66, 18.15, 23.07], [0.0, 19.12, 26.14], [1.66, 18.15, 27.79], [0.02, 19.05, 29.48], [0.0, 21.02, 6.6], [1.66, 21.98, 8.26], [0.0, 21.02, 9.91], [1.66, 21.98, 13.19], [3.31, 21.02, 14.85], [1.66, 21.98, 16.51], [3.31, 21.02, 19.75], [1.66, 21.98, 21.41], [3.31, 21.02, 23.07], [1.63, 22.0, 26.23], [3.29, 20.98, 27.85], [1.61, 21.81, 29.57], [2.46, 9.39, 43.59], [0.81, 11.03, 43.76], [0.8, 11.03, 41.46], [2.46, 9.39, 41.48], [2.46, 9.39, 39.22], [0.8, 11.03, 39.22], [0.8, 11.03, 36.98], [2.45, 9.39, 37.05], [2.46, 9.39, 34.82], [0.8, 11.02, 34.72], [0.85, 11.0, 32.58], [2.46, 9.38, 32.6], [2.46, 6.12, 43.59], [0.81, 7.75, 43.76], [0.8, 7.75, 41.46], [2.46, 6.12, 41.48], [2.46, 6.12, 39.22], [0.8, 7.76, 39.22], [0.8, 7.76, 36.99], [2.45, 6.12, 37.05], [2.46, 6.12, 34.82], [0.8, 7.75, 34.73], [0.75, 7.75, 32.6], [2.46, 6.13, 32.6], [2.46, 2.84, 43.59], [0.81, 4.48, 43.76], [0.8, 4.48, 41.46], [2.46, 2.84, 41.48], [2.46, 2.84, 39.22], [0.8, 4.48, 39.22], [0.8, 4.48, 36.98], [2.46, 2.84, 37.05], [2.45, 2.85, 34.81], [0.8, 4.49, 34.72], [0.85, 4.5, 32.59], [2.45, 2.87, 32.59], [2.46, 22.5, 43.59], [0.81, 1.2, 43.76], [0.8, 1.2, 41.46], [2.46, 22.5, 41.48], [2.46, 22.5, 39.22], [0.8, 1.2, 39.22], [0.8, 1.2, 36.97], [2.45, 22.5, 37.04], [2.46, 22.51, 34.8], [0.8, 1.22, 34.7], [0.75, 1.24, 32.57], [2.47, 22.53, 32.57], [2.46, 19.22, 43.59], [0.81, 20.86, 43.76], [0.8, 20.86, 41.46], [2.46, 19.22, 41.48], [2.46, 19.22, 39.22], [0.8, 20.86, 39.22], [0.8, 20.86, 36.96], [2.46, 19.22, 37.04], [2.46, 19.23, 34.79], [0.81, 20.87, 34.68], [0.84, 20.89, 32.56], [2.45, 19.23, 32.56], [2.46, 15.94, 43.59], [0.81, 17.58, 43.76], [0.8, 17.58, 41.46], [2.46, 15.94, 41.48], [2.46, 15.95, 39.22], [0.8, 17.58, 39.22], [0.8, 17.58, 36.96], [2.45, 15.95, 37.04], [2.45, 15.93, 34.79], [0.8, 17.58, 34.67], [0.81, 17.58, 32.56], [2.47, 15.92, 32.57], [2.46, 12.67, 43.59], [0.81, 14.31, 43.76], [0.8, 14.31, 41.46], [2.46, 12.67, 41.48], [2.46, 12.67, 39.22], [0.8, 14.31, 39.22], [0.8, 14.31, 36.97], [2.45, 12.67, 37.04], [2.45, 12.66, 34.81], [0.79, 14.3, 34.69], [0.75, 14.27, 32.57], [2.44, 12.64, 32.59]], "largest_force_eV_per_A": 0.04}, "run_times": ["structure search with the learned potential PET-MAD and D3 (180 atoms): 202 s on 16 vCPUs (AMD EPYC).", "r²SCAN+rVV10 potentials and edges of a bulk crystal in our DFT code (6 atoms): 5 s on 16 vCPUs (AMD EPYC).", "HSE06 band edges of a bulk crystal in our DFT code (6 atoms): 9 s on 16 vCPUs (AMD EPYC).", "r²SCAN+rVV10 relaxation of a slab in our DFT code, 3 runs (84 to 180 atoms): 155 to 1,910 s each on 16 vCPUs (AMD EPYC, Intel Xeon).", "r²SCAN+rVV10 single point of a slab in our DFT code (180 atoms): 591 s on 60 vCPUs (Intel Xeon).", "r²SCAN+rVV10 single point of a slab in our DFT code, 2 runs (84 to 96 atoms): 62 to 171 s each on 16 vCPUs (AMD EPYC, Intel Xeon)."]}